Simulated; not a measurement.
{"series": "Adsorption of NHx on bare AlN(10-10)", "what_changes": "the number of H", "about": "These values are gathered from the members' own records, and the series may have further members that aren't given here. A pair of members is compared in the methods that have both. The methods disagree on it if two put it in opposite orders, each by more than any stated margin, and it's otherwise too close to tell if one is within that margin. Signs are counted likewise. A percentage is null where the mean size is within the margin. Agreement between methods doesn't show that they're right.", "quantities": [{"quantity": "adsorption energy, in eV", "methods_and_checks": ["Plane-wave PAW DFT, with one adsorbate in a periodic slab's cell. A learned potential proposed the poses, r²SCAN+rVV10 relaxed the best, and the other functionals took its lowest structure, which they relaxed again on metals and left as it was elsewhere, so another form may be lower in them. Each value is for the lowest structure found in which the adsorbate stays whole, counted from the clean slab and the free adsorbate, and is negative for binding. A member that reacted in every start, or in effect in its lowest structure, is missing. Reactions weren't searched for and no barrier was calculated, so a member with no remark on a lower product may be only metastable too. Members can also differ in their cell, as each one's coverage shows, and unlike surfaces in their slab's thickness and in how fully they're ended."], "members": [{"member": "N", "note": "1.1 per nm²; N bonded to the surface's Al at 1.86 Å; its class is unchecked against measurements", "r²SCAN+rVV10": -2.55, "rev-vdW-DF2": -2.81, "RPBE-D3": -2.69, "HSE06-D3": -2.64, "ωB97M-V": -2.46}, {"member": "NH2", "note": "1.1 per nm²; N bonded to the surface's Al at 1.99 Å; its class is unchecked against measurements", "r²SCAN+rVV10": -2.73, "rev-vdW-DF2": -2.71, "RPBE-D3": -2.55, "HSE06-D3": -2.66, "ωB97M-V": -2.65}, {"member": "NH3", "note": "1.1 per nm²; N bonded to the surface's Al at 1.99 Å, hydrogen-bonded; its class is unchecked against measurements", "r²SCAN+rVV10": -1.94, "rev-vdW-DF2": -1.8, "RPBE-D3": -1.73, "HSE06-D3": -1.95, "ωB97M-V": -1.88}], "agreement": {"margin": 0.05, "all methods": {"on_each_member's_sign": {"agree": 3, "disagree": 0}, "on_each_pair's_order": {"agree": 2, "disagree": 1}}, "rev-vdW-DF2 against r²SCAN+rVV10": {"on_each_member's_sign": {"agree": 3, "disagree": 0}, "on_each_pair's_order": {"agree": 2, "disagree": 1}, "mean_difference": -0.0333, "mean_absolute_difference_as_percent_of_the_mean_size": 5.8, "mean_absolute_difference_in_changes_between_members_as_percent_of_their_mean_size": 50.6}, "RPBE-D3 against r²SCAN+rVV10": {"on_each_member's_sign": {"agree": 3, "disagree": 0}, "on_each_pair's_order": {"agree": 2, "disagree": 1}, "mean_difference": 0.0833, "mean_absolute_difference_as_percent_of_the_mean_size": 7.3, "mean_absolute_difference_in_changes_between_members_as_percent_of_their_mean_size": 44.3}, "HSE06-D3 against r²SCAN+rVV10": {"on_each_member's_sign": {"agree": 3, "disagree": 0}, "on_each_pair's_order": {"agree": 2, "disagree": 0, "too_close_to_tell": 1}, "mean_difference": -0.01, "mean_absolute_difference_as_percent_of_the_mean_size": 2.4, "mean_absolute_difference_in_changes_between_members_as_percent_of_their_mean_size": 20.3}, "ωB97M-V against r²SCAN+rVV10": {"on_each_member's_sign": {"agree": 3, "disagree": 0}, "on_each_pair's_order": {"agree": 3, "disagree": 0}, "mean_difference": 0.0767, "mean_absolute_difference_as_percent_of_the_mean_size": 3.2, "mean_absolute_difference_in_changes_between_members_as_percent_of_their_mean_size": 3.8}}}]}